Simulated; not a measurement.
{"formula": "Y4IrPd3", "space_group": "Pmm2", "property": "orbital make-up of the electronic states", "method": {"name": "r²SCAN, with Löwdin's projections of the states", "program": "our DFT code", "known_error": "In our tests on 61 crystals, our DFT code and VASP agreed within 0.05 eV on a centre and 1 point on a share nine times in ten, but another choice of orbitals often changes a share by 10 to 60% of itself, and typically moves a centre by 0.1 eV, or by 0.3 for an early metal's d and 0.7 for a metal's p."}, "notes": ["Our DFT code projects the states on free atoms' orbitals, made orthogonal by Löwdin's method, and our own script averages over energy, so counts and shares are approximate.", "A shell's centre is the mean energy of the middle 80% of its filled states, over all its element's atoms, and its marks are the means around their 10% and 90% points. Its count includes its share of the bonds, so a formally empty shell has one too.", "Energies are from the Fermi level, and states are counted down to −12 eV, or −17 for Y 4d. A shell may have gaps between its marks, so its centre is a mean and needn't be a level. Weight in a distant band can pull a mark far out, and the centre too.", "Densities of states are of both spins, and are converged to about 5%, except beside narrow peaks and in dips. Those at the Fermi level are averaged over about 0.1 eV, so beside a steep edge they take in its tail.", "The rest of the states lies in shells that aren't named, such as most elements' outer s, or in no orbital, as between the atoms. Most metals' empty p shells aren't projected on, so their neighbours' counts and shares take in part of that weight.", "The d shell of Y is wide enough to take in part of the neighbours' states, so its weight in the filled states and at the Fermi level can be too high.", "These states are calculated without spin–orbit coupling, which would split Ir 5d."], "structure": {"cell": {"a": 3.736, "b": 4.492, "c": 10.497}, "sites": [["Y", "1a", 0, 0, 0], ["Y", "1b", 0, 0.5, 0.2661], ["Y", "1c", 0.5, 0, 0.4992], ["Y", "1d", 0.5, 0.5, 0.7831], ["Pd", "1a", 0, 0, 0.718], ["Pd", "1b", 0, 0.5, 0.5518], ["Pd", "1c", 0.5, 0, 0.2252], ["Ir", "1d", 0.5, 0.5, 0.0495]], "relaxed_in": "r²SCAN", "starting_structure": "a guess, made by putting other elements into a known structure and scaling its cell"}, "values": {"filled_shells": {"Y 4d": {"electrons_per_atom": 1.9, "centre_eV": -2.36, "lower_mark_eV": -4.3, "upper_mark_eV": -0.3}, "Pd 4d": {"electrons_per_atom": 9.3, "centre_eV": -3.42, "lower_mark_eV": -4.3, "upper_mark_eV": -2.2}, "Ir 5d": {"electrons_per_atom": 8.2, "centre_eV": -2.31, "lower_mark_eV": -3.8, "upper_mark_eV": -1.3}}, "states_at_the_fermi_level_per_eV_per_atom": 0.67, "mean_states_per_eV_per_atom_in_ranges_from_the_fermi_level": {"−1.5 to 0 eV": 0.45, "−0.3 to 0 eV": 0.65, "0 to 0.3 eV": 0.66, "0 to 1.5 eV": 0.74}, "shares_at_the_fermi_level_percent": {"Y 4d": 62, "Pd 4d": 6, "Ir 5d": 6, "the rest": 26}, "states_at_the_fermi_level_per_eV_per_atom_of_its_element": {"Y 4d": 0.84, "Pd 4d": 0.11, "Ir 5d": 0.3}}, "ground_state": {"method": "r²SCAN", "program": "our DFT code", "energy_above_hull_meV_per_atom": 15, "magnetic_order": "none"}, "notes_on_the_results": {"notes": ["Within 1.5 eV of the Fermi level the density of states, per eV and atom and averaged over about 0.1 eV, is highest (0.96) at +1.40 eV. Within 1.5 eV of the Fermi level it is lowest (0.23) at −1.00 eV."]}, "run_times": {"this_property": ["Our DFT code, r²SCAN single point with density of states (8 atoms, 320 k-points, 1,890-point k-mesh for the density of states): 33 s on 16 vCPUs (AMD EPYC)."]}}